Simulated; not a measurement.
{"formula": "Y2AuO4", "space_group": "I4/mmm", "property": "phonon spectrum", "method": {"name": "harmonic phonons by finite displacements in r²SCAN", "program": "Our DFT code for the forces and phonopy 4.13 for the interpolation, with our own scripts for the force constants and sums", "known_error": "In our tests of r²SCAN, 11 of 136 crystals with a measured structure had an imaginary mode, and in 7 crystals whose lowest mode was at 20i to 73i cm⁻¹, VASP's lay within 9 cm⁻¹ of it."}, "notes": ["The force constants are from frozen waves at 4 distinct wavevectors, on a superlattice that is at least 8 Å across.", "The electrons are smeared by 0.15 eV, which weakens any anomaly that comes from the Fermi surface.", "The zone's boundary is listed only where a wave doubles the cell.", "In a metal an imaginary mode can depend on the functional: in our test on a compound without moments, one of about 70i cm⁻¹ in r²SCAN was a real 75 in PBEsol.", "The k-points can move a metal's low modes far: in our tests a denser mesh raised one by half in one metal, and made a large imaginary one real in another.", "The dispersion's lines are in the reciprocal axes of the conventional cell, and run from Γ up to the wave that doubles the primitive cell. A point with * is interpolated, which is least sure for the lowest branches, and can make a real mode imaginary. On a superlattice under 10 Å across, a low mode with * can be off by half or more, as one was in our test of HfVGe.", "A negative frequency is an imaginary one.", "Wavevectors q are in the reciprocal axes of the conventional cell.", "The values leave out spin–orbit coupling."], "caution": "Some of these results are doubtful; see the notes after them.", "values": {"has_imaginary_modes": true, "most_imaginary_frequency_cm-1": -286, "most_imaginary_at": "q = (1/2, 1/2, 0)", "highest_frequency_cm-1": 711, "optical_frequencies_at_gamma_cm-1": [-125, -125, -33, 123, 123, 142, 142, 164, 211, 252, 301, 301, 358, 458, 458, 472, 711, 711], "frequencies_at_zone_boundary_cm-1": {"q = (1/2, 1/2, 0)": [-286, -115, 63, 106, 125, 126, 145, 166, 205, 226, 252, 264, 269, 270, 270, 351, 378, 532, 539, 548, 580], "q = (1/2, 0, 1/2)": [-168, -76, -22, 77, 86, 94, 118, 129, 139, 190, 221, 229, 246, 387, 389, 393, 398, 483, 485, 547, 710], "q = (0, 0, 1)": [-120, -120, -14, -9, -9, 59, 75, 75, 144, 173, 173, 204, 300, 300, 303, 390, 457, 457, 491, 711, 711]}, "dispersion_cm-1": {"(ζ, 0, 0)": {"ζ = 0": [-125, -125, -33, 0, 0, 0, 123, 123, 142, 142, 164, 211, 252, 301, 301, 358, 458, 458, 472, 710, 710], "ζ = 1/4*": [-146, -87, -80, 25, 67, 122, 124, 136, 140, 151, 161, 228, 252, 327, 350, 392, 439, 442, 484, 638, 710], "ζ = 1/2*": [-168, -89, -70, 41, 86, 118, 125, 139, 152, 175, 212, 245, 248, 388, 388, 389, 399, 482, 486, 547, 710], "ζ = 3/4*": [-144, -100, -68, 27, 76, 79, 121, 122, 162, 189, 194, 201, 268, 327, 366, 408, 439, 450, 485, 638, 710], "ζ = 1": [-120, -120, -14, -9, -9, 59, 75, 75, 144, 173, 173, 204, 300, 300, 303, 390, 457, 457, 491, 711, 711]}, "(ζ, ζ, 0)": {"ζ = 0": [-125, -125, -33, 0, 0, 0, 123, 123, 142, 142, 164, 211, 252, 301, 301, 358, 458, 458, 472, 710, 710], "ζ = 1/8*": [-147, -89, -70, 14, 40, 95, 129, 138, 139, 153, 158, 219, 252, 303, 350, 361, 441, 454, 481, 688, 693], "ζ = 1/4*": [-207, -102, 42, 70, 87, 132, 136, 146, 163, 165, 178, 238, 259, 301, 363, 391, 426, 449, 512, 630, 649], "ζ = 3/8*": [-264, -114, 58, 104, 109, 126, 142, 167, 175, 206, 233, 255, 264, 286, 317, 356, 393, 522, 534, 564, 601], "ζ = 1/2": [-286, -115, 63, 106, 125, 126, 145, 166, 205, 226, 252, 264, 269, 270, 270, 351, 378, 532, 539, 548, 580]}, "(0, 0, ζ)": {"ζ = 0": [-125, -125, -33, 0, 0, 0, 123, 123, 142, 142, 164, 211, 252, 301, 301, 358, 458, 458, 472, 710, 710], "ζ = 1/4*": [-124, -124, -23, -3, -3, 52, 112, 112, 151, 151, 185, 193, 248, 301, 301, 365, 457, 457, 476, 710, 710], "ζ = 1/2*": [-122, -122, -18, -6, -6, 95, 95, 97, 148, 163, 163, 217, 252, 301, 301, 378, 457, 457, 483, 710, 710], "ζ = 3/4*": [-121, -121, -15, -8, -8, 81, 81, 93, 130, 171, 171, 211, 286, 300, 300, 387, 457, 457, 489, 710, 710], "ζ = 1": [-120, -120, -14, -9, -9, 59, 75, 75, 144, 173, 173, 204, 300, 300, 303, 390, 457, 457, 491, 711, 711]}}, "density_of_states": {"bin_width_cm-1": 40, "percent_of_modes": [2, 5, 7, 14, 7, 7, 7, 4, 3, 8, 4, 3, 4, 3, 1, 2, 2, 3], "percent_imaginary": 12.8}, "mean_frequency_cm-1": null, "zero_point_energy_meV_per_atom": null, "vibrational_entropy_J_per_K_mol_atoms": null, "isochoric_heat_capacity_J_per_K_mol_atoms": null}, "structure": {"cell": {"a": 4.054, "c": 11.536}, "sites": [["Y", "4e", 0, 0, 0.3428], ["Au", "2a", 0, 0, 0], ["O", "4c", 0, 0.5, 0], ["O", "4d", 0, 0.5, 0.25]], "relaxed_in": "r²SCAN", "starting_structure": "a guess, made by putting other elements into a known structure and scaling its cell"}, "ground_state": {"method": "r²SCAN", "program": "our DFT code", "energy_above_hull_meV_per_atom": 234, "magnetic_order": "none"}, "notes_on_the_results": {"notes": ["The imaginary modes weren't calculated again with more k-points, although too few can make one where the bands are steep.", "There are imaginary modes at 4 of the 4 wavevectors that were calculated. The lowest calculated mode is 286i cm⁻¹ at q = (1/2, 1/2, 0). It has 100% of its kinetic energy on O, and moves the atoms mostly perpendicular to c. O moves furthest. So the crystal, as calculated, would distort at 0 K.", "The sums over the modes don't count as values, since they need every mode to be real. With every imaginary mode, which is 12.8% of all, taken as a real one of the same size, the sums over the zone give a mean frequency of 267 cm⁻¹, a zero-point energy of 49.7 meV per atom, and at 298 K an entropy of 27.6 and a heat capacity of 21.0 J/(K·mol of atoms).", "It's calculated as a metal, without LO–TO splitting, so if the real crystal has a gap, the top of each band of modes may be too low."]}, "run_times": {"this_property": ["Our DFT code, r²SCAN single point (7 atoms, 1,152 k-points): 13 s on 4 vCPUs (AMD EPYC).", "Our DFT code, r²SCAN single point, 23 runs: from 13 s (7 atoms, 1,152 k-points) to 51 s (14 atoms, 576 k-points) on 16 vCPUs (AMD EPYC), summing to 12 min.", "phonopy, phonon spectrum and thermal properties from given force constants (7 atoms): 2 s on 4 vCPUs (AMD EPYC).", "phonopy, phonon density of states from given force constants (7 atoms): 2 s on 4 vCPUs (AMD EPYC).", "phonopy, phonon dispersion from given force constants (7 atoms): 2 s on 4 vCPUs (AMD EPYC).", "Together these used 3.2 vCPU-hours."]}}